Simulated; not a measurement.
{"series": "Pairs of N on a site of O with a defect on a site of Sn in rutile SnO2, at the charge +1", "what_changes": "the partner", "about": "These values are gathered from the members' own records, and the series may have further members that aren't given here. A pair of members is compared in the methods that have both. The methods disagree on it if two put it in opposite orders, each by more than any stated margin, and it's otherwise too close to tell if one is within that margin. Signs are counted likewise. A percentage is null where the mean size is within the margin. Agreement between methods doesn't show that they're right.", "quantities": [{"quantity": "the relaxation volume with the Fermi level tied to the conduction band's edge, in Å³", "methods_and_checks": ["Plane-wave PAW DFT, from supercells' stresses, with each method on its own lattice. Against measurements, and as a share of their mean size, HSE06 missed the volumes of 12 dopants in Si, Ge, GaAs and diamond by 20% on average, the pressure shifts of 16 levels in Si, Ge, GaAs and InP by 19%, and the traceless dipoles of 6 defects in Si and diamond by 26%, with every clear sign right. Most of those levels' shifts are largely the band's own. No other host was checked, and so no oxide or nitride."], "members": [{"member": "Nb on a site of Sn", "note": "In the search this pair lay above its separated parts at every Fermi level, so it isn't bound, and would last only while they can't move.", "HSE06": 9.8, "DD-r²SCAN": 9.9, "r²SCAN": 9.7}, {"member": "Sb on a site of Sn", "HSE06": 8.7, "DD-r²SCAN": 8.5, "r²SCAN": 8.5}, {"member": "Ta on a site of Sn", "note": "In the search this pair lay above its separated parts at every Fermi level, so it isn't bound, and would last only while they can't move.", "HSE06": 9.9, "DD-r²SCAN": 9.9, "r²SCAN": 9.5}], "agreement": {"margin": 0.7, "all methods": {"on_each_member's_sign": {"agree": 3, "disagree": 0}, "on_each_pair's_order": {"agree": 2, "disagree": 0, "too_close_to_tell": 1}}, "DD-r²SCAN against HSE06": {"on_each_member's_sign": {"agree": 3, "disagree": 0}, "on_each_pair's_order": {"agree": 2, "disagree": 0, "too_close_to_tell": 1}, "mean_difference": -0.0333, "mean_absolute_difference_as_percent_of_the_mean_size": 1.1, "mean_absolute_difference_in_changes_between_members_as_percent_of_their_mean_size": 25.0}, "r²SCAN against HSE06": {"on_each_member's_sign": {"agree": 3, "disagree": 0}, "on_each_pair's_order": {"agree": 2, "disagree": 0, "too_close_to_tell": 1}, "mean_difference": -0.233, "mean_absolute_difference_as_percent_of_the_mean_size": 2.5, "mean_absolute_difference_in_changes_between_members_as_percent_of_their_mean_size": 25.0}}}]}